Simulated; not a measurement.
{"series": "Core-level shifts of Sc in Hf₀.₅Zr₀.₅O₂ in hafnia's polar orthorhombic form, with Hf and Zr in alternate (001) planes", "what_changes": "its site, its partner and the charge", "about": "These values are gathered from the members' own records, and the series may have further members that aren't given here. A pair of members is compared in the methods that have both. The methods disagree on it if two put it in opposite orders, each by more than any stated margin, and it's otherwise too close to tell if one is within that margin. Signs are counted likewise. A percentage is null where the mean size is within the margin. Agreement between methods doesn't show that they're right.", "quantities": [{"quantity": "its Sc 2p shift, against the line of Sc_Hf(-1) in the same crystal, in eV", "methods_and_checks": ["Each is a ΔSCF shift in VASP, with a whole core hole, on r²SCAN's structure in a cell of 144 sites, and is positive for a higher binding energy. A small v is a vacancy. This method missed its lab check: r²SCAN's shifts of hosts' atoms were a mean 56% off those measured for the same bonds at surfaces, at interfaces and in films, mostly too large at charged defects and too small at neutral ones, and its shifts of guests were 89% off. That of Si–H in silicon had the wrong sign, and no metal's line was checked."], "members": [{"member": "C_O–Sc_Hf(+1)", "note": "The Sc has 6 O at 2.10 to 2.18 Å and 1 C at 2.24 Å. The empty site of O is of kind 3 of 4, which has 2 Hf at 2.04 to 2.13 Å and 1 Zr at 2.17 Å in the perfect crystal. In the search for starts, another spin was too close to this closed shell to tell which is lower.", "r²SCAN": -0.67, "HSE06": -0.75, "PBEsol": -0.59}, {"member": "C_O–Sc_Hf(-1)", "note": "The Sc has 6 O at 2.07 to 2.27 Å and 1 C at 2.20 Å. The site of O that holds C is of kind 3 of 4, which has 2 Hf at 2.04 to 2.13 Å and 1 Zr at 2.17 Å in the perfect crystal.", "r²SCAN": -1.06, "HSE06": -1.19, "PBEsol": -0.96}, {"member": "F_O–Sc_Hf(0)", "note": "The Sc has 6 O at 2.11 to 2.31 Å and 1 F at 2.15 Å. The site of O that holds F is of kind 3 of 4, which has 2 Hf at 2.04 to 2.13 Å and 1 Zr at 2.17 Å in the perfect crystal.", "r²SCAN": 0.37, "HSE06": 0.39, "PBEsol": 0.35}, {"member": "La_Zr–Sc_Hf(0)", "note": "The Sc has 7 O at 2.01 to 2.31 Å.", "r²SCAN": 0.08, "HSE06": 0.12, "PBEsol": 0.07}, {"member": "Mg_Hf–Sc_Hf(-1)", "note": "The Sc has 7 O at 2.10 to 2.37 Å.", "r²SCAN": 0.04, "HSE06": 0.06, "PBEsol": 0.02}, {"member": "N_O–Sc_Hf(+2)", "note": "The Sc has 6 O at 2.01 to 2.25 Å and 1 N at 2.09 Å. The empty site of O is of kind 3 of 4, which has 2 Hf at 2.04 to 2.13 Å and 1 Zr at 2.17 Å in the perfect crystal.", "r²SCAN": -0.34, "HSE06": -0.35, "PBEsol": -0.33}, {"member": "N_O–Sc_Hf(0)", "note": "The Sc has 6 O at 2.02 to 2.26 Å and 1 N at 2.21 Å. The site of O that holds N is of kind 3 of 4, which has 2 Hf at 2.04 to 2.13 Å and 1 Zr at 2.17 Å in the perfect crystal.", "r²SCAN": -0.41, "HSE06": -0.46, "PBEsol": -0.37}, {"member": "Sc_Hf–H_i(-2)", "note": "The Sc has 7 O at 2.13 to 2.41 Å.", "r²SCAN": 0.05, "HSE06": 0.07, "PBEsol": 0.03}, {"member": "Sc_Hf–H_i(0)", "note": "The Sc has 7 O at 2.10 to 2.27 Å and 1 H at 2.37 Å.", "r²SCAN": 0.19, "HSE06": 0.19, "PBEsol": 0.18}, {"member": "Sc_Hf–Sc_Hf(0), its first Sc", "note": "The Sc has 7 O at 2.10 to 2.37 Å.", "r²SCAN": 0.21, "HSE06": 0.23, "PBEsol": 0.19}, {"member": "Sc_Hf–Sc_Hf(0), its second Sc", "note": "The Sc has 7 O at 2.02 to 2.26 Å.", "r²SCAN": -0.03, "HSE06": -0.01, "PBEsol": -0.04}, {"member": "Sc_Hf–Si_Hf(-1)", "note": "The Sc has 6 O at 2.06 to 2.23 Å.", "r²SCAN": -0.13, "HSE06": -0.13, "PBEsol": -0.11}, {"member": "Sc_Hf–Sr_Hf(-1)", "note": "The Sc has 8 O at 2.00 to 2.71 Å.", "r²SCAN": -0.01, "HSE06": 0.02, "PBEsol": -0.03}, {"member": "Sc_Hf–Ta_Hf(0)", "note": "The Sc has 7 O at 2.06 to 2.42 Å.", "r²SCAN": 0.16, "HSE06": 0.16, "PBEsol": 0.15}, {"member": "Sc_Hf–Ti_Hf(-1)", "note": "The Sc has 7 O at 2.05 to 2.34 Å.", "r²SCAN": 0.08, "HSE06": 0.09, "PBEsol": 0.07}, {"member": "Sc_Hf–W_Hf(+1)", "note": "The Sc has 7 O at 2.05 to 2.38 Å.", "r²SCAN": 0.38, "HSE06": 0.39, "PBEsol": 0.37}, {"member": "Sc_Hf–Y_Hf(0)", "note": "The Sc has 7 O at 2.01 to 2.25 Å.", "r²SCAN": -0.02, "HSE06": 0.01, "PBEsol": -0.03}, {"member": "Sc_Hf–Y_Zr(0)", "note": "The Sc has 7 O at 2.10 to 2.38 Å.", "r²SCAN": 0.2, "HSE06": 0.22, "PBEsol": 0.18}, {"member": "Sc_Hf–v_O(+1)", "note": "The Sc has 6 O at 2.07 to 2.26 Å. The empty site of O is of kind 3 of 4, which has 2 Hf at 2.04 to 2.13 Å and 1 Zr at 2.17 Å in the perfect crystal.", "r²SCAN": 0.34, "HSE06": 0.36, "PBEsol": 0.34}, {"member": "Sc_Hf–v_O(-1)", "note": "The Sc has 6 O at 2.06 to 2.25 Å. The empty site of O is of kind 2 of 4, which has 2 Hf at 2.13 to 2.25 Å and 2 Zr at 2.13 to 2.26 Å in the perfect crystal.", "r²SCAN": -1.01, "HSE06": -1.11, "PBEsol": -0.93}], "agreement": {"margin": 0.1, "all methods": {"on_each_member's_sign": {"agree": 13, "disagree": 0, "too_close_to_tell": 7}, "on_each_pair's_order": {"agree": 149, "disagree": 0, "too_close_to_tell": 41}}, "HSE06 against r²SCAN": {"on_each_member's_sign": {"agree": 13, "disagree": 0, "too_close_to_tell": 7}, "on_each_pair's_order": {"agree": 151, "disagree": 0, "too_close_to_tell": 39}, "mean_difference": -0.0055, "mean_absolute_difference_as_percent_of_the_mean_size": 10.9, "mean_absolute_difference_in_changes_between_members_as_percent_of_their_mean_size": 10.3}, "PBEsol against r²SCAN": {"on_each_member's_sign": {"agree": 13, "disagree": 0, "too_close_to_tell": 7}, "on_each_pair's_order": {"agree": 155, "disagree": 0, "too_close_to_tell": 35}, "mean_difference": 0.007, "mean_absolute_difference_as_percent_of_the_mean_size": 9.0, "mean_absolute_difference_in_changes_between_members_as_percent_of_their_mean_size": 8.3}}}]}